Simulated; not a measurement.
{"material": "P-6m2 LiPd(10-10) on R-3c TeO₃(12-32)", "family": "metals on semiconductors and insulators", "design": {"substrate": "TeO3", "film": "LiPd", "fit": 1}, "method": "Our DFT code. r²SCAN+rVV10 with PAW at 480 eV and a dipole correction, on two stoichiometric slabs that meet at one interface, in vacuum. A metal's slab is about 12 Å thick, and another's about 18 to 22 Å, or less in the densest crystals. The learned potential PET-MAD, with D3, thins the strained film, relaxes each slab's far face, and searches the placings of a few stored endings. It moves a magnetic metal, and some other magnets, only as a whole, and those thin as a usual metal does. For up to three pairs of endings, DFT then relaxes up to 6 Å on each side of the interface, with the rest of the film rigid, and the same atoms of each slab alone. The values are those of the pair with the highest work of separation less the cost of its two cuts, which is the potential's less what the bare slabs gain in DFT. Band edges are the unstrained bulk crystals' in HSE06, plus spin–orbit shifts from r²SCAN in VASP where an element is as heavy as Cu (in a magnet, only with Se, Br, Te or I). They are lined up by the atoms' potentials in each slab's middle, and followed to the interface along any field there. Where a metal's carriers enter r²SCAN's own bands, they are read just behind the relaxed atoms. The crystals were relaxed once beforehand in VASP's r²SCAN+rVV10, and PET-MAD ranked their faces.", "check_against_measurements": {"summary": "The barriers were compared with published measurements on 249 pairs, whatever face was measured and with a pair's two barriers related by its measured gap, and were 0.45 eV off for electrons and 0.53 for holes (root mean square), with the largest misses on wide gaps. Their differences between two substrates under one metal beat predicting none, though for electrons only narrowly without the gaps of over 5 eV, but those between two metals on one substrate didn't: they were 0.44 eV off against 0.38, though 70% of those measured at 0.2 eV or more had the right sign. The works were compared with those of 62 pairs, mostly from liquid drops on ceramics or glass and then raised by 28% (the median by which the solid metals' calculated surface energies exceed their liquids' measured surface tensions), and were 0.76 J/m² too high on average, most of all on nitrides, SiC and diamond, and their differences were worse than predicting none (1.04 against 0.54 J/m²). The dipole is unchecked. Where two metals' barriers were calculated to differ by 0.65 eV or more, the measured difference was typically a third of that, so a ranking of metals is the calculation's, and may not hold in real contacts. The 25 electron barriers that were calculated at 0.6 eV or less, with 1.5 eV or more for holes, were 0.5 eV too low on average. About a fifth of the library was added after this comparison: most of its magnets, ordered alloys and semimetals, every crystal of over 24 atoms, and those with Pr, Nd or a noble gas. Eleven electron barriers with those metals, seven of them Cr's, were then 0.77 eV off, or 0.43 without Cr on BN, which was 2.2 eV too low. Three more were stopped unfinished.", "properties": {"electron barrier": {"bar": "missed, with an error in a change of substrate of 0.63 eV, against a bar of 0.40 and 1.31 for predicting no change", "least_change_taken_as_resolved": "0.65 eV"}, "hole barrier": {"bar": "missed, with an error in a change of substrate of 0.80 eV, against a bar of 0.40 and 1.71 for predicting no change", "least_change_taken_as_resolved": "0.8 eV"}}, "failed": {"a barrier's change between two metals on one substrate": "an error of 0.44 eV, against a bar of 0.40 and 0.38 for predicting no change", "work of separation": "an error in a change of 1.04 J/m², against a bar of 0.45 and 0.54 for predicting no change"}}, "known_limit": "Against measurements of liquid metals on crystals with a gap, this method's works of separation did worse than predicting no change. They are those of ideal, clean faces, and can be many times the measured ones, above all on diamond, SiC and nitrides. Our DFT code often warns that a k-mesh, which is shifted off Γ, lacks the crystal's symmetry. For 107 bulk crystals with that warning, the HSE06 gaps were within 0.1 eV of VASP's. Its effect on the slabs is untested.", "no_result": "In the learned potential PET-MAD the two crystals' atoms mix at once, so the search found no abrupt interface.", "run_times": ["HSE06 band edges of a bulk crystal in our DFT code (8 atoms): 11 s on 16 vCPUs (AMD EPYC).", "r²SCAN+rVV10 potentials and edges of a bulk crystal in our DFT code (8 atoms): 7 s on 16 vCPUs (Intel Xeon)."]}